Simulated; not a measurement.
{"subject": "Diffusion of Ag along the Σ3 (112)[1-10] symmetric tilt boundary of Mo (bcc)", "series": ["Solutes and the host's own atoms diffusing along the Σ3 (112)[1-10] symmetric tilt boundary of Mo (bcc), in which the moving element changes", "Diffusion of Ag along grain boundaries of Mo (bcc), in which the boundary changes", "Diffusion of Ag along the Σ3 (112)[1-10] symmetric tilt boundary of metals, in which the host changes"], "method": "Plane-wave PAW r²SCAN, at a cutoff of 450 eV, with no spin–orbit coupling, zero-point energy, tunnelling or entropy. The periodic cell has 120 sites and one defect, 8.9 Å from its images. Its size is fixed, as are the atoms at its second boundary, 12.9 Å away. The perfect crystal's cell has 128 sites, and meshes that are about as dense. A learned potential proposed the defect's forms and the hops between them, some of several atoms at once, within about 4.5 Å of the boundary. An optimiser of ours then relaxed on r²SCAN's forces the forms that might be lowest, and the forms and saddles of the lowest routes, aiming at 0.03 eV/Å, on 6 k-points and with a Gaussian smearing of 0.25 eV. Those runs had no spin. For some lesser hop it found only a path that stays under the route's top, and no saddle. Hops in which atoms pass from site to site in a ring round the cell were left out. Each relaxed hop was traced from end to end, in steps that move no atom by more than about 1 Å, so a short one may have no points but its ends and its top. No frequencies were calculated. Each energy is a single point on 30 k-points, with a search for lower electronic states, extrapolated from a smearing of 0.15 eV. There the program solves a few k-points and interpolates to the rest, and the search's trials take a coarser mesh. The other methods are such single points on r²SCAN's deciding structures, on 30 k-points, scaled to their own volume of Mo: PBEsol (330 eV, lengths × 0.9932) and RPBE (330 eV, lengths × 1.008). Lengths, charges and moments are r²SCAN's. A route is a chain of hops that carries Ag on without end, at least partly along the named direction, and its migration barrier is its highest point over that defect's lowest form. A guest and its vacancy or extra atom travel together, within about half the cell's width, so routes on which they part are left out. Each activation energy counts from the lowest state in its own cell, so where the boundary binds the mover it can have a higher one than the crystal and still carry more. An activation energy adds the cost of forming that defect from the lowest state of Ag in the same cell, with the host's atoms taken from or given to the perfect crystal.", "known_errors": "In random cases without a gap, a second search, twice as hard and on another potential, changed the easiest direction's value by 0.03 eV on average (2% of the mean value), and by over 0.1 eV in 4 of 32, and the other direction's by 0.02 eV on average (1% of the mean value), and by over 0.1 eV in 3 of 32. In tests, mostly of metals' grain boundaries, a new search in a cell of about twice the area changed the easiest direction's value by 0.15 eV on average (8% of the mean value), and by over 0.1 eV in 7 of 12, and the other direction's by 0.13 eV on average (6% of the mean value), and by over 0.1 eV in 3 of 11. One ordered boundary or interface at 0 K isn't a real one, which is more disordered and has many routes.", "lab_check": "This sort missed its lab check, of activation energies in metals. Differences between guests in one metal were off by 0.41 eV, or 148% of their measured size. Differences between metals' self-diffusion were off by 0.50 eV, or 54% of their measured size. Most guests' measurements are of the triple product, which includes segregation, and were compared with the route's top over the guest in the perfect crystal. The median of three of our higher-energy boundaries stood for a polycrystal. Each was taken in its easiest direction, though a real polycrystal needs the harder ones too.", "clean_boundary": {"method": "r²SCAN", "crystal": "bcc", "sigma": 3, "disorientation_deg": 60.0, "energy_J_m2": 0.627, "excess_volume_A": 0.07, "work_of_separation_J_m2": 5.64, "roomiest_hole_radius_A": 1.95, "roomiest_hole_radius_in_the_bulk_A": 1.76, "repeat_in_coincidence_cells": 1, "found_by": "A search of 3,682 trials on interatomic potentials, ranked by the learned PET-MAD, varied the grains' slide, the boundary's number of atoms and its repeat, at the crystal's composition. r²SCAN relaxed the lowest candidates, and this is the lowest of those that ended soundly, or the simplest that ties with it."}, "in_the_perfect_crystal": [{"defect": "Ag on a site", "searched": {"PET-MAD": {"starts": 5, "forms": 1}, "r²SCAN": {"forms": 1}}, "forms": [{"form": "A", "Ag": {"neighbours_A": {"Mo": [2.79, 2.79, 2.79, 2.79, 2.79, 2.79, 2.79, 2.79, 3.11, 3.11, 3.11, 3.11, 3.11, 3.12]}, "next_atom_beyond_those_A": 4.46, "Voronoi_volume_A3": 16.3, "from_the_nearest_Mo_site_A": 0.0, "Bader_charge_e": -0.61}, "over_the_lowest_form_eV": {"r²SCAN": 0.0}}], "lowest_form_over_the_lowest_state_of_Ag_here_eV": {"r²SCAN": 0.0, "PBEsol": 0.0, "RPBE": 0.0}}, {"defect": "Ag in place of Mo, with one Mo vacancy", "searched": {"PET-MAD": {"starts": 25, "forms": 6, "paths": 12}, "r²SCAN": {"forms": 2, "paths": 2}}, "forms": [{"form": "A", "Ag": {"neighbours_A": {"Mo": [2.73, 2.74, 2.74, 2.84, 2.84, 2.84, 2.98, 2.98, 2.98, 2.99, 3.27, 3.27, 3.27]}, "next_atom_beyond_those_A": 4.24, "Voronoi_volume_A3": 18.1, "from_the_nearest_Mo_site_A": 0.25, "Bader_charge_e": -0.57}, "emptiest_Mo_site_before_it_was_emptied": {"neighbours_A": {"Mo": [2.73, 2.73, 2.73, 2.73, 2.73, 2.73, 2.73, 2.73, 3.15, 3.15, 3.15, 3.15, 3.15, 3.15]}, "next_atom_beyond_those_A": 4.46, "Voronoi_volume_A3": 15.6}, "nearest_atom_to_that_site_now_A": 2.48, "Ag_to_that_A": 2.48, "over_the_lowest_form_eV": {"r²SCAN": 0.0}}, {"form": "B", "Ag": {"neighbours_A": {"Mo": [2.79, 2.79, 2.79, 2.79, 2.79, 2.79, 2.8, 2.8, 3.1, 3.1, 3.1, 3.11, 3.13, 3.13]}, "next_atom_beyond_those_A": 4.44, "Voronoi_volume_A3": 16.3, "from_the_nearest_Mo_site_A": 0.02, "Bader_charge_e": -0.6}, "emptiest_Mo_site_before_it_was_emptied": {"neighbours_A": {"Mo": [2.73, 2.73, 2.73, 2.73, 2.73, 2.73, 2.73, 2.73, 3.15, 3.15, 3.15, 3.15, 3.15, 3.15]}, "next_atom_beyond_those_A": 4.46, "Voronoi_volume_A3": 15.6}, "nearest_atom_to_that_site_now_A": 2.68, "Ag_to_that_A": 4.44, "over_the_lowest_form_eV": {"r²SCAN": 0.53}}], "lowest_form_over_the_lowest_state_of_Ag_here_eV": {"r²SCAN": 2.56, "PBEsol": 2.5, "RPBE": 2.28}, "main_hops": [{"hop": 1, "between_forms": ["A", "A"], "atoms_that_move_A": [["Ag", 2.23]], "Ag_at_the_top": {"neighbours_A": {"Mo": [2.7, 2.7, 2.7, 2.7, 2.7, 2.7]}, "next_atom_beyond_those_A": 3.37, "Voronoi_volume_A3": 19.8, "Bader_charge_e": -0.46}, "top_over_its_two_ends_eV": {"r²SCAN": [0.61, 0.61]}, "top_over_the_lowest_form_eV": {"r²SCAN": 0.61}}, {"hop": 2, "between_forms": ["A", "B"], "atoms_that_move_A": [["Mo", 2.67]], "Mo_at_the_top": {"neighbours_A": {"Mo": [2.64, 2.64, 2.65, 2.71, 2.71, 2.76, 3.19, 3.19], "Ag": [2.98]}, "next_atom_beyond_those_A": 3.61, "Voronoi_volume_A3": 18.9, "Bader_charge_e": 0.14}, "top_over_its_two_ends_eV": {"r²SCAN": [1.39, 0.87]}, "top_over_the_lowest_form_eV": {"r²SCAN": 1.39}}], "lowest_route_in_any_direction": {"hops_in_a_repeat": 7, "repeat_A": 2.74, "highest_hop": 2, "migration_barrier_eV": {"r²SCAN": 1.39, "PBEsol": 1.3, "RPBE": 1.25}}}, {"defect": "Ag as an interstitial, or on a site beside an interstitial Mo atom", "not_calculated": "The learned potential put this defect's forms, and any routes that it found, over 1 eV above another's."}], "at_the_boundary": [{"defect": "Ag on a site", "searched": {"PET-MAD": {"starts": 20, "forms": 4}, "r²SCAN": {"forms": 2}}, "forms": [{"form": "A", "Ag": {"height_A": 1.34, "neighbours_A": {"Mo": [2.71, 2.76, 2.76, 2.78, 2.78, 2.81, 2.84, 2.84, 3.07, 3.1, 3.1, 3.12, 3.12]}, "next_atom_beyond_those_A": 3.78, "Voronoi_volume_A3": 16.4, "from_the_nearest_Mo_site_A": 0.06, "Bader_charge_e": -0.63}, "over_the_lowest_form_eV": {"r²SCAN": 0.0}}, {"form": "B", "Ag": {"height_A": 0.0, "neighbours_A": {"Mo": [2.77, 2.78, 2.78, 2.83, 2.83, 2.83, 2.83, 2.88, 3.08, 3.08, 3.09, 3.09, 3.23, 3.23]}, "next_atom_beyond_those_A": 4.39, "Voronoi_volume_A3": 16.7, "from_the_nearest_Mo_site_A": 0.11, "Bader_charge_e": -0.63}, "over_the_lowest_form_eV": {"r²SCAN": 0.1}}], "lowest_form_over_the_lowest_state_of_Ag_here_eV": {"r²SCAN": 0.0, "PBEsol": 0.0, "RPBE": 0.0}}, {"defect": "Ag in place of Mo, with one Mo vacancy", "searched": {"PET-MAD": {"starts": 111, "forms": 85, "paths": 184}, "r²SCAN": {"forms": 11, "paths": 10, "further_tops_looked_at": 3}}, "forms": [{"form": "A", "Ag": {"height_A": 1.29, "neighbours_A": {"Mo": [2.67, 2.7, 2.7, 2.9, 2.92, 2.92, 2.93, 2.93, 2.93, 3.12, 3.39, 3.39, 3.42]}, "next_atom_beyond_those_A": 4.11, "Voronoi_volume_A3": 18.5, "from_the_nearest_Mo_site_A": 0.42, "Bader_charge_e": -0.57}, "emptiest_Mo_site_before_it_was_emptied": {"height_A": 1.36, "neighbours_A": {"Mo": [2.69, 2.71, 2.71, 2.72, 2.73, 2.73, 2.77, 2.77, 3.13, 3.14, 3.14, 3.17, 3.17]}, "next_atom_beyond_those_A": 3.85, "Voronoi_volume_A3": 15.9}, "nearest_atom_to_that_site_now_A": 2.31, "Ag_to_that_A": 2.31, "over_the_lowest_form_eV": {"r²SCAN": 0.0}}, {"form": "B", "Ag": {"height_A": 1.34, "neighbours_A": {"Mo": [2.71, 2.73, 2.79, 2.79, 2.81, 2.81, 2.96, 2.99, 3.0, 3.21, 3.25, 3.25]}, "next_atom_beyond_those_A": 3.62, "Voronoi_volume_A3": 18.4, "from_the_nearest_Mo_site_A": 0.19, "Bader_charge_e": -0.56}, "emptiest_Mo_site_before_it_was_emptied": {"height_A": 1.36, "neighbours_A": {"Mo": [2.69, 2.71, 2.71, 2.72, 2.73, 2.73, 2.77, 2.77, 3.13, 3.14, 3.14, 3.17, 3.17]}, "next_atom_beyond_those_A": 3.85, "Voronoi_volume_A3": 15.9}, "nearest_atom_to_that_site_now_A": 2.54, "Ag_to_that_A": 2.54, "over_the_lowest_form_eV": {"r²SCAN": 0.12}}, {"form": "C", "Ag": {"height_A": 0.89, "neighbours_A": {"Mo": [2.72, 2.72, 2.76, 2.9, 2.92, 2.92, 2.95, 2.95, 3.12, 3.36, 3.36, 3.38]}, "next_atom_beyond_those_A": 3.4, "Voronoi_volume_A3": 19.4, "from_the_nearest_Mo_site_A": 0.48, "Bader_charge_e": -0.5}, "emptiest_Mo_site_before_it_was_emptied": {"height_A": 1.36, "neighbours_A": {"Mo": [2.69, 2.71, 2.71, 2.72, 2.73, 2.73, 2.77, 2.77, 3.13, 3.14, 3.14, 3.17, 3.17]}, "next_atom_beyond_those_A": 3.85, "Voronoi_volume_A3": 15.9}, "nearest_atom_to_that_site_now_A": 2.26, "Ag_to_that_A": 2.26, "over_the_lowest_form_eV": {"r²SCAN": 0.24}}, {"form": "D", "Ag": {"height_A": 2.46, "neighbours_A": {"Mo": [2.73, 2.74, 2.75, 2.82, 2.84, 2.85, 2.94, 2.98, 3.0, 3.01, 3.26, 3.27, 3.29]}, "next_atom_beyond_those_A": 4.18, "Voronoi_volume_A3": 18.2, "from_the_nearest_Mo_site_A": 0.28, "Bader_charge_e": -0.57}, "emptiest_Mo_site_before_it_was_emptied": {"height_A": 1.36, "neighbours_A": {"Mo": [2.69, 2.71, 2.71, 2.72, 2.73, 2.73, 2.77, 2.77, 3.13, 3.14, 3.14, 3.17, 3.17]}, "next_atom_beyond_those_A": 3.85, "Voronoi_volume_A3": 15.9}, "nearest_atom_to_that_site_now_A": 2.43, "Ag_to_that_A": 2.43, "over_the_lowest_form_eV": {"r²SCAN": 0.25}}, {"form": "E", "Ag": {"height_A": 1.45, "neighbours_A": {"Mo": [2.73, 2.75, 2.78, 2.8, 2.83, 2.84, 2.94, 2.95, 2.98, 3.04, 3.24, 3.3]}, "next_atom_beyond_those_A": 3.77, "Voronoi_volume_A3": 18.4, "from_the_nearest_Mo_site_A": 0.27, "Bader_charge_e": -0.59}, "emptiest_Mo_site_before_it_was_emptied": {"height_A": 2.61, "neighbours_A": {"Mo": [2.71, 2.71, 2.72, 2.73, 2.73, 2.73, 2.73, 2.76, 3.14, 3.14, 3.14, 3.14, 3.15, 3.19]}, "next_atom_beyond_those_A": 4.44, "Voronoi_volume_A3": 15.6}, "nearest_atom_to_that_site_now_A": 2.45, "Ag_to_that_A": 2.45, "over_the_lowest_form_eV": {"r²SCAN": 0.25}}, {"form": "F", "Ag": {"height_A": 1.32, "neighbours_A": {"Mo": [2.7, 2.75, 2.75, 2.79, 2.79, 2.84, 2.85, 2.85, 3.05, 3.07, 3.07, 3.14, 3.14]}, "next_atom_beyond_those_A": 3.9, "Voronoi_volume_A3": 16.4, "from_the_nearest_Mo_site_A": 0.1, "Bader_charge_e": -0.69}, "emptiest_Mo_site_before_it_was_emptied": {"height_A": 1.36, "neighbours_A": {"Mo": [2.69, 2.71, 2.71, 2.72, 2.73, 2.73, 2.77, 2.77, 3.13, 3.14, 3.14, 3.17, 3.17]}, "next_atom_beyond_those_A": 3.85, "Voronoi_volume_A3": 15.9}, "nearest_atom_to_that_site_now_A": 2.58, "Ag_to_that_A": 3.76, "over_the_lowest_form_eV": {"r²SCAN": 0.42}}, {"form": "G", "Ag": {"height_A": 2.61, "neighbours_A": {"Mo": [2.72, 2.72, 2.75, 2.83, 2.83, 2.83, 2.93, 3.01, 3.02, 3.06, 3.21, 3.21, 3.23]}, "next_atom_beyond_those_A": 4.26, "Voronoi_volume_A3": 18.1, "from_the_nearest_Mo_site_A": 0.17, "Bader_charge_e": -0.57}, "emptiest_Mo_site_before_it_was_emptied": {"height_A": 2.61, "neighbours_A": {"Mo": [2.71, 2.71, 2.72, 2.73, 2.73, 2.73, 2.73, 2.76, 3.14, 3.14, 3.14, 3.14, 3.15, 3.19]}, "next_atom_beyond_those_A": 4.44, "Voronoi_volume_A3": 15.6}, "nearest_atom_to_that_site_now_A": 2.56, "Ag_to_that_A": 2.56, "over_the_lowest_form_eV": {"r²SCAN": 0.71}}, {"form": "H", "Ag": {"height_A": 2.59, "neighbours_A": {"Mo": [2.77, 2.77, 2.79, 2.79, 2.79, 2.8, 2.81, 2.81, 3.05, 3.1, 3.12, 3.12, 3.13, 3.14]}, "next_atom_beyond_those_A": 4.43, "Voronoi_volume_A3": 16.3, "from_the_nearest_Mo_site_A": 0.04, "Bader_charge_e": -0.6}, "emptiest_Mo_site_before_it_was_emptied": {"height_A": 1.36, "neighbours_A": {"Mo": [2.69, 2.71, 2.71, 2.72, 2.73, 2.73, 2.77, 2.77, 3.13, 3.14, 3.14, 3.17, 3.17]}, "next_atom_beyond_those_A": 3.85, "Voronoi_volume_A3": 15.9}, "nearest_atom_to_that_site_now_A": 2.57, "Ag_to_that_A": 4.42, "over_the_lowest_form_eV": {"r²SCAN": 0.81}}], "lowest_form_over_the_lowest_state_of_Ag_here_eV": {"r²SCAN": 2.29, "PBEsol": 2.3, "RPBE": 2.06}, "main_hops": [{"hop": 1, "between_forms": ["A", "B"], "atoms_that_move_A": [["Ag", 2.13]], "Ag_at_the_top": {"height_A": 1.25, "neighbours_A": {"Mo": [2.7, 2.7, 2.71, 2.75, 2.75, 2.82, 2.92]}, "next_atom_beyond_those_A": 3.27, "Voronoi_volume_A3": 19.6, "Bader_charge_e": -0.5}, "top_over_its_two_ends_eV": {"r²SCAN": [0.33, 0.2]}, "top_over_the_lowest_form_eV": {"r²SCAN": 0.33}}, {"hop": 2, "between_forms": ["D", "E"], "atoms_that_move_A": [["Ag", 2.17]], "Ag_at_the_top": {"height_A": 1.93, "neighbours_A": {"Mo": [2.69, 2.71, 2.71, 2.72, 2.73, 2.74]}, "next_atom_beyond_those_A": 3.3, "Voronoi_volume_A3": 19.7, "Bader_charge_e": -0.48}, "top_over_its_two_ends_eV": {"r²SCAN": [0.53, 0.53]}, "top_over_the_lowest_form_eV": {"r²SCAN": 0.78}}, {"hop": 3, "between_forms": ["F", "C"], "atoms_that_move_A": [["Mo", 2.65]], "Mo_at_the_top": {"height_A": 1.34, "neighbours_A": {"Mo": [2.62, 2.65, 2.66, 2.7, 2.71, 2.96, 3.18, 3.18], "Ag": [2.87]}, "next_atom_beyond_those_A": 3.56, "Voronoi_volume_A3": 19.0, "Bader_charge_e": 0.13}, "top_over_its_two_ends_eV": {"r²SCAN": [1.04, 1.22]}, "top_over_the_lowest_form_eV": {"r²SCAN": 1.46}}, {"hop": 4, "between_forms": ["H", "G"], "atoms_that_move_A": [["Mo", 2.61]], "Mo_at_the_top": {"height_A": 1.79, "neighbours_A": {"Mo": [2.66, 2.69, 2.7, 2.7, 2.72, 2.73]}, "next_atom_beyond_those_A": 3.18, "Voronoi_volume_A3": 18.9, "Bader_charge_e": 0.1}, "top_over_its_two_ends_eV": {"r²SCAN": [0.81, 0.92]}, "top_over_the_lowest_form_eV": {"r²SCAN": 1.63}}], "lowest_route_along_[1-10]": {"hops_in_a_repeat": 12, "repeat_A": {"[1-10]": 4.46, "[11-1]": 0.0}, "highest_hop": 4, "migration_barrier_eV": {"r²SCAN": 1.63, "PBEsol": 1.51, "RPBE": 1.45}}, "lowest_route_along_[11-1]": {"hops_in_a_repeat": 5, "repeat_A": {"[1-10]": 0.0, "[11-1]": 2.73}, "highest_hop": 3, "migration_barrier_eV": {"r²SCAN": 1.46, "PBEsol": 1.37, "RPBE": 1.3}}}, {"defect": "Ag as an interstitial, or on a site beside an interstitial Mo atom", "not_calculated": "The learned potential put this defect's forms, and any routes that it found, over 1 eV above another's."}], "result": {"in the perfect crystal": {"carried_in_r²SCAN_by": "Ag in place of Mo, with one Mo vacancy", "activation_energy_eV": {"r²SCAN": 3.96, "PBEsol": 3.79, "RPBE": 3.53}}, "along [1-10]": {"carried_in_r²SCAN_by": "Ag in place of Mo, with one Mo vacancy", "activation_energy_eV": {"r²SCAN": 3.92, "PBEsol": 3.81, "RPBE": 3.51}}, "along [11-1]": {"carried_in_r²SCAN_by": "Ag in place of Mo, with one Mo vacancy", "activation_energy_eV": {"r²SCAN": 3.75, "PBEsol": 3.67, "RPBE": 3.36}}, "segregation_energy_eV_negative_if_bound": {"r²SCAN": -0.39, "PBEsol": -0.37, "RPBE": -0.35}, "easiest_top_over_the_lowest_state_in_the_perfect_crystal_eV": {"r²SCAN": 3.36, "PBEsol": 3.3, "RPBE": 3.01}, "easiest_direction_less_the_perfect_crystal_eV": {"r²SCAN": -0.21, "PBEsol": -0.13, "RPBE": -0.16}, "agreement": "The methods agree on the sign. In r²SCAN, PBEsol and RPBE the activation energy is lower along the boundary. They span 0.08 eV, or 38% of the largest.", "with_the_segregation_energy_counted": {"about": "That difference plus the segregation energy is the change in the activation energy of the flux of Ag, while it's dilute and in equilibrium with the perfect crystal. A strongly bound one soon fills its sites, and then gains less.", "easiest_direction_less_the_perfect_crystal_eV": {"r²SCAN": -0.6, "PBEsol": -0.49, "RPBE": -0.52}, "agreement": "The methods agree on the sign. In r²SCAN, PBEsol and RPBE that flux has a lower activation energy along the boundary. They span 0.11 eV, or 18% of the largest."}, "log10_rates": {"about": "The common logarithm of (kT/h) exp(−E/kT), per second, with that activation energy as E. The prefactor is assumed, and entropies and correlation are left out, so it may be off by a few powers of ten.", "at_100_C": {"easiest direction": {"r²SCAN": -37.8, "PBEsol": -36.7, "RPBE": -32.5, "spread": 5.3}, "perfect crystal": {"r²SCAN": -40.6, "PBEsol": -38.3, "RPBE": -34.8, "spread": 5.8}}, "at_400_C": {"easiest direction": {"r²SCAN": -14.9, "PBEsol": -14.3, "RPBE": -12.0, "spread": 2.9}, "perfect crystal": {"r²SCAN": -16.5, "PBEsol": -15.2, "RPBE": -13.3, "spread": 3.2}}}}, "structures": {"of": "Ag in place of Mo, with one Mo vacancy, at the boundary, relaxed in r²SCAN", "cell_A": [[8.9117, 0.0, 0.0], [4.4559, 8.186, 0.0], [0.0, 0.0, 25.8702]], "boundary_at_z_A": 12.94, "symbols": "Mo Mo Mo Mo Mo Mo Mo Mo Mo Mo Mo Mo Mo Mo Mo Mo Mo Mo Mo Mo Mo Mo Mo Mo Mo Mo Mo Mo Mo Mo Mo Mo Mo Mo Mo Mo Mo Mo Mo Mo Mo Mo Mo Mo Mo Mo Mo Mo Mo Mo Mo Mo Mo Mo Mo Mo Mo Mo Mo Mo Mo Mo Mo Mo Mo Mo Mo Mo Mo Mo Mo Mo Mo Mo Mo Mo Mo Mo Mo Mo Mo Mo Mo Mo Mo Mo Mo Mo Mo Mo Mo Mo Mo Mo Mo Mo Mo Mo Mo Mo Mo Mo Mo Mo Mo Mo Mo Mo Mo Mo Mo Mo Mo Mo Mo Mo Mo Mo Ag", "lowest_form_A": [[2.23, 0.47, 0.0], [0.0, 2.27, 1.36], [0.0, 2.27, 24.51], [6.68, 0.47, 0.0], [4.46, 2.27, 1.36], [4.46, 2.27, 24.51], [6.68, 3.2, 0.0], [4.46, 5.0, 1.36], [4.46, 5.0, 24.51], [6.68, 5.92, 0.0], [4.46, 7.73, 1.36], [4.46, 7.73, 24.51], [11.14, 3.2, 0.0], [8.91, 5.0, 1.36], [8.91, 5.0, 24.51], [11.14, 5.92, 0.0], [8.91, 7.73, 1.36], [8.91, 7.73, 24.51], [2.23, 1.37, 2.62], [-0.0, 0.45, 3.91], [2.22, 2.28, 5.19], [-0.0, 1.38, 6.5], [2.23, 0.47, 7.77], [-0.01, 2.29, 9.08], [2.28, 1.38, 10.3], [2.24, 2.27, 12.91], [-0.01, 0.44, 14.28], [2.21, 1.36, 15.53], [-0.01, 2.27, 16.79], [2.22, 0.46, 18.1], [-0.0, 1.36, 19.39], [2.22, 2.27, 20.68], [-0.0, 0.44, 21.96], [2.23, 1.37, 23.25], [6.68, 1.38, 2.62], [4.45, 0.45, 3.91], [6.68, 2.28, 5.19], [4.45, 1.37, 6.48], [6.67, 0.47, 7.77], [4.45, 2.29, 9.04], [6.62, 1.38, 10.3], [4.45, 0.42, 11.57], [6.66, 2.27, 12.91], [4.45, 0.47, 14.28], [6.69, 1.36, 15.53], [4.45, 2.28, 16.82], [6.68, 0.46, 18.1], [4.45, 1.36, 19.39], [6.68, 2.27, 20.68], [4.45, 0.44, 21.97], [6.68, 1.37, 23.25], [6.68, 4.1, 2.62], [4.45, 3.18, 3.91], [6.68, 5.01, 5.19], [4.45, 4.1, 6.49], [6.69, 3.21, 7.77], [4.45, 5.02, 9.06], [6.69, 4.08, 10.35], [4.45, 3.21, 11.59], [6.66, 4.99, 12.91], [4.45, 3.18, 14.28], [6.7, 4.08, 15.53], [4.45, 5.0, 16.82], [6.68, 3.18, 18.1], [4.45, 4.09, 19.39], [6.68, 5.0, 20.68], [4.45, 3.17, 21.97], [6.68, 4.1, 23.25], [6.68, 6.83, 2.62], [4.45, 5.91, 3.91], [6.68, 7.74, 5.19], [4.45, 6.83, 6.49], [6.69, 5.93, 7.77], [4.45, 7.76, 9.06], [6.65, 6.83, 10.35], [4.45, 5.94, 11.58], [6.67, 7.7, 12.95], [4.45, 5.89, 14.3], [6.68, 6.81, 15.53], [4.45, 7.72, 16.83], [6.68, 5.91, 18.1], [4.45, 6.82, 19.39], [6.68, 7.72, 20.68], [4.45, 5.9, 21.96], [6.68, 6.83, 23.26], [11.14, 4.1, 2.62], [8.91, 3.18, 3.91], [11.14, 5.01, 5.18], [8.91, 4.1, 6.49], [11.13, 3.21, 7.77], [8.91, 5.0, 9.1], [11.12, 4.08, 10.35], [11.14, 4.99, 12.91], [8.9, 3.2, 14.15], [11.12, 4.08, 15.53], [8.91, 5.0, 16.79], [11.13, 3.19, 18.1], [8.91, 4.08, 19.39], [11.14, 5.0, 20.68], [8.91, 3.18, 21.96], [11.14, 4.1, 23.25], [11.14, 6.83, 2.62], [8.91, 5.91, 3.91], [11.14, 7.74, 5.19], [8.91, 6.82, 6.49], [11.13, 5.93, 7.77], [8.91, 7.74, 9.05], [11.16, 6.82, 10.34], [8.9, 5.89, 11.58], [11.13, 7.71, 12.95], [8.9, 5.92, 14.27], [11.13, 6.81, 15.53], [8.91, 7.74, 16.82], [11.13, 5.91, 18.1], [8.91, 6.82, 19.39], [11.14, 7.72, 20.68], [8.91, 5.9, 21.96], [11.14, 6.83, 23.26], [-0.01, 0.87, 11.64]], "top_of_the_easiest_route_A": [[2.23, 0.47, 0.0], [0.0, 2.27, 1.36], [0.0, 2.27, 24.51], [6.68, 0.47, 0.0], [4.46, 2.27, 1.36], [4.46, 2.27, 24.51], [6.68, 3.2, 0.0], [4.46, 5.0, 1.36], [4.46, 5.0, 24.51], [6.68, 5.92, 0.0], [4.46, 7.73, 1.36], [4.46, 7.73, 24.51], [11.14, 3.2, 0.0], [8.91, 5.0, 1.36], [8.91, 5.0, 24.51], [11.14, 5.92, 0.0], [8.91, 7.73, 1.36], [8.91, 7.73, 24.51], [2.23, 1.38, 2.62], [-0.0, 0.46, 3.91], [2.22, 2.3, 5.19], [-0.0, 1.41, 6.48], [2.23, 0.5, 7.78], [-0.01, 2.31, 9.1], [2.24, 1.43, 10.32], [2.25, 2.29, 12.89], [-0.01, 2.07, 14.28], [2.25, 1.31, 15.56], [-0.0, 2.22, 16.9], [2.23, 0.41, 18.11], [-0.0, 1.33, 19.4], [2.22, 2.25, 20.69], [-0.0, 0.42, 21.97], [2.23, 1.36, 23.26], [6.68, 1.38, 2.62], [4.45, 0.47, 3.9], [6.68, 2.3, 5.19], [4.45, 1.4, 6.48], [6.68, 0.5, 7.78], [4.45, 2.34, 9.04], [6.66, 1.43, 10.32], [4.45, 0.51, 11.57], [6.65, 2.29, 12.89], [4.45, 0.36, 14.26], [6.65, 1.31, 15.56], [4.45, 2.22, 16.82], [6.68, 0.41, 18.11], [4.45, 1.32, 19.39], [6.68, 2.25, 20.69], [4.45, 0.43, 21.96], [6.68, 1.36, 23.26], [6.68, 4.11, 2.62], [4.45, 3.2, 3.91], [6.68, 5.03, 5.19], [4.45, 4.13, 6.48], [6.69, 3.24, 7.77], [4.45, 5.05, 9.06], [6.69, 4.15, 10.33], [4.45, 3.24, 11.6], [6.67, 4.98, 12.98], [4.45, 3.15, 14.3], [6.71, 4.0, 15.53], [4.45, 4.97, 16.82], [6.67, 3.15, 18.11], [4.45, 4.06, 19.38], [6.68, 4.98, 20.68], [4.45, 3.16, 21.97], [6.68, 4.09, 23.26], [6.68, 6.84, 2.61], [4.45, 5.92, 3.9], [6.68, 7.76, 5.19], [4.45, 6.86, 6.48], [6.68, 5.96, 7.78], [4.45, 7.79, 9.05], [6.64, 6.89, 10.38], [4.45, 5.93, 11.59], [6.68, 7.67, 13.0], [4.45, 5.84, 14.32], [6.66, 6.77, 15.53], [4.45, 7.71, 16.76], [6.68, 5.87, 18.1], [4.45, 6.79, 19.38], [6.68, 7.7, 20.68], [4.45, 5.88, 21.96], [6.68, 6.82, 23.26], [11.14, 4.11, 2.62], [8.91, 3.2, 3.91], [11.14, 5.03, 5.19], [8.91, 4.12, 6.5], [11.13, 3.24, 7.77], [8.91, 5.09, 9.06], [11.12, 4.15, 10.33], [8.9, 3.37, 11.62], [11.13, 4.98, 12.98], [11.1, 4.0, 15.53], [8.91, 4.93, 16.79], [11.15, 3.15, 18.11], [8.91, 4.07, 19.4], [11.14, 4.98, 20.68], [8.91, 3.16, 21.96], [11.14, 4.09, 23.26], [11.14, 6.84, 2.61], [8.91, 5.92, 3.91], [11.14, 7.76, 5.19], [8.91, 6.86, 6.48], [11.14, 5.96, 7.78], [8.91, 7.79, 9.06], [11.17, 6.89, 10.37], [8.9, 6.03, 11.61], [11.12, 7.67, 13.0], [8.9, 5.8, 14.3], [11.15, 6.76, 15.53], [8.91, 7.67, 16.81], [11.14, 5.87, 18.1], [8.91, 6.78, 19.38], [11.14, 7.7, 20.68], [8.91, 5.89, 21.97], [11.14, 6.82, 23.26], [-0.01, 0.58, 11.82]]}, "run_times": ["search for forms and paths on the learned potential PET-MAD, 13 runs (119 to 129 atoms): 2 to 4,247 s each on 8 vCPUs (AMD EPYC, Intel Xeon).", "search for forms and paths on the learned potential PET-MAD, 2 runs (119 to 121 atoms): 883 to 5,236 s each on 16 vCPUs (AMD EPYC).", "force constants on the learned potential PET-MAD, from which DFT's optimiser starts, 6 runs (119 to 120 atoms): 35 to 142 s each on 8 vCPUs (AMD EPYC, Intel Xeon).", "r²SCAN relaxations of forms, paths and saddles in the DFT code, 7 runs (119 to 120 atoms): 27 to 156 s each on one H100.", "r²SCAN single point, with a search for lower electronic states, in the DFT code, 19 runs (119 to 128 atoms): 32 to 60 s each on one H100.", "PBEsol stresses of the perfect crystal, for its lattice, in the DFT code (1 atoms): 5 s on 16 vCPUs (AMD EPYC).", "PBEsol single point, with a search for lower electronic states, in the DFT code, 8 runs (119 to 128 atoms): 20 to 34 s each on one H100.", "RPBE stresses of the perfect crystal, for its lattice, in the DFT code (1 atoms): 4 s on 16 vCPUs (AMD EPYC).", "RPBE single point, with a search for lower electronic states, in the DFT code, 8 runs (119 to 128 atoms): 16 to 24 s each on one H100.", "r²SCAN single point, with a search for lower electronic states, in the DFT code (120 atoms): 39 s on one H200.", "r²SCAN relaxations of forms, paths and saddles in the DFT code, 5 runs (127 to 128 atoms): 434 to 1,619 s each on 8 vCPUs (AMD EPYC 9755).", "r²SCAN single point, with a search for lower electronic states, in the DFT code (128 atoms): 265 s on 16 vCPUs (AMD EPYC).", "PBEsol single point, with a search for lower electronic states, in the DFT code (128 atoms): 200 s on 16 vCPUs (AMD EPYC).", "RPBE single point, with a search for lower electronic states, in the DFT code (128 atoms): 136 s on 16 vCPUs (AMD EPYC)."]}